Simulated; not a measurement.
{"formula": "Mg4MnSe5", "space_group": "Cm", "property": "orbital make-up of the electronic states", "method": {"name": "r²SCAN+rVV10, with Löwdin's projections of the states", "program": "our DFT code", "known_error": "In our tests on 61 crystals, our DFT code and VASP agreed within 0.05 eV on a centre and 1 point on a share nine times in ten, but another choice of orbitals often changes a share by 10 to 60% of itself, and typically moves a centre by 0.1 eV, or by 0.3 for an early metal's d and 0.7 for a metal's p."}, "notes": ["Our DFT code projects the states on free atoms' orbitals, made orthogonal by Löwdin's method, and our own script averages over energy, so counts and shares are approximate.", "A shell's centre is the mean energy of the middle 80% of its filled states, over all its element's atoms, and its marks are the means around their 10% and 90% points. Its count includes its share of the bonds, so a formally empty shell has one too.", "Energies are from the valence-band top, and states are counted down to −12 eV, or −17 for Se 4p. A shell may have gaps between its marks, so its centre is a mean and needn't be a level. Weight in a distant band can pull a mark far out, and the centre too.", "The shares of the highest filled and the lowest empty state are means over any states that are degenerate with them. Those within 0.3 eV can differ, since a flatter band nearby can outweigh that state.", "These states are calculated without spin–orbit coupling, which would split Se 4p.", "The remaining notes are on the crystal's structure and ground state.", "Without a U, the gap in r²SCAN+rVV10 of a compound with moments on an open d shell can be several times too narrow.", "r²SCAN+rVV10 can choose the wrong magnetic order, or give one to a crystal that really has none."], "caution": "Some of these results are doubtful; see the notes after them.", "structure": {"cell": {"a": 13.866, "b": 4.176, "c": 10.239, "beta": 119.54}, "sites": [["Mg", "2a", 0, 0, 0], ["Mg", "2a", 0.2008, 0, 0.8012], ["Mg", "2a", 0.399, 0, 0.597], ["Mg", "2a", 0.598, 0, 0.3986], ["Mn", "2a", 0.7988, 0, 0.1988], ["Se", "2a", 0.2016, 0, 0.0529], ["Se", "2a", 0.4003, 0, 0.8486], ["Se", "2a", 0.6, 0, 0.6503], ["Se", "2a", 0.798, 0, 0.446], ["Se", "2a", 0.9969, 0, 0.2483]], "relaxed_in": "r²SCAN+rVV10", "starting_structure": "a guess, made by putting other elements into another crystal's structure, and relaxing or resizing it with learned potentials"}, "values": {"filled_shells": {"Mn 3d": {"electrons_per_atom": 5.3, "centre_eV": -2.13, "lower_mark_eV": -3.3, "upper_mark_eV": -0.3}, "Se 4p": {"electrons_per_atom": 5.4, "centre_eV": -1.89, "lower_mark_eV": -3.4, "upper_mark_eV": -0.7}}, "shares_within_0.3_eV_of_the_valence_band_top_percent": {"Se 4p": 69, "Mn 3d": 27, "the rest": 4}, "shares_within_0.3_eV_of_the_conduction_band_bottom_percent": {"Mn 3d": 35, "Se 4p": 4, "the rest": 62}, "shares_of_the_highest_filled_state_percent": {"Se 4p": 73, "Mn 3d": 23, "the rest": 3}, "shares_of_the_lowest_empty_state_percent": {"the rest": 99}}, "ground_state": {"method": "r²SCAN+rVV10", "program": "our DFT code", "energy_above_hull_meV_per_atom": 29, "magnetic_order": "antiferromagnetic"}, "notes_on_the_results": {"notes": ["The rest of the states lies in shells that aren't named, such as most elements' outer s, or in no orbital, as between the atoms. At the conduction-band bottom it is so large that the named shells are a poor description. Most metals' empty p shells aren't projected on, so their neighbours' counts and shares take in part of that weight."]}, "run_times": {"this_property": ["Our DFT code, r²SCAN+rVV10 single point with density of states (20 atoms, 48 k-points, 448-point k-mesh for the density of states, spin-polarised): 6.7 min on 16 vCPUs (AMD EPYC)."]}}